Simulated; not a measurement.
{"formula": "Zr2Ir3Al9", "space_group": "Cmcm", "property": "plasma frequency and Fermi velocity", "method": {"name": "r²SCAN", "program": "The DFT code and BoltzTraP2 26.3.1", "known_error": "In our tests on 28 metals, its plasma frequencies missed the measured ones by 13% in the median and were mostly too high, most of all in the magnets Fe and FeSn, at 1.7 and 2.6 times the measured."}, "notes": ["BoltzTraP2 interpolated the bands from 3938 irreducible k-points. The sums over the Fermi surface are at 300 K, without spin–orbit coupling. The plasma frequency is Drude's, unscreened. All electrons are taken to have one mean free path λ, which isn't calculated. Correlations that make electrons heavier are left out."], "caution": "Some of these results are doubtful; see the notes after them.", "values": {"plasma_frequency_eV": 1.16, "rms_fermi_velocity_1e5_m_per_s": 2.74, "resistivity_times_mean_free_path_1e-16_ohm_m2": 114, "lowest_plasma_frequency_eV": 1.08, "highest_plasma_frequency_eV": 1.21, "resistivity_times_mean_free_path_along_best_axis_1e-16_ohm_m2": 107, "resistivity_times_mean_free_path_along_worst_axis_1e-16_ohm_m2": 130}, "structure": {"cell": {"a": 12.867, "b": 7.463, "c": 9.191}, "sites": [["Zr", "8g", 0.1609, 0.1675, 0.25], ["Ir", "4a", 0, 0, 0], ["Ir", "8e", 0.3272, 0, 0], ["Al", "4c", 0, 0.8751, 0.25], ["Al", "8f", 0, 0.3323, 0.0553], ["Al", "8g", 0.107, 0.5541, 0.25], ["Al", "16h", 0.1681, 0.1666, 0.5757]], "relaxed_in": "r²SCAN", "starting_structure": "a guess, made by putting other elements into another crystal's structure, and relaxing or resizing it with learned potentials"}, "ground_state": {"method": "r²SCAN", "program": "dft", "energy_above_hull_meV_per_atom": 0, "magnetic_order": "none"}, "notes_on_the_results": {"notes": ["The plasma frequency is 1.21 eV along b, 1.19 along c and 1.08 along a, with a root mean square of 1.16. On their own k-mesh, these sums have 0.11 states per eV and atom at the Fermi level.", "The resistivity times λ is 107 × 10⁻¹⁶ Ω m² along b, 108 along c and 130 along a, with a harmonic mean of 114.", "In this method it has few carriers, whose number rests on a slight overlap of the bands, so these figures are only rough."]}, "run_times": {"this_property": ["r²SCAN single point with band energies, 16 runs (28 atoms, 135 k-points): from 18 s (bands at 40 k-points) to 84 s (bands at 788 k-points) on 16 vCPUs (AMD EPYC), summing to 14 min.", "BoltzTraP2, band interpolation and Boltzmann transport, 5 runs (28 atoms, 7 bands): from 3 s (40 irreducible k-points) to 11 s (1,526 irreducible k-points) on 4 vCPUs (AMD EPYC), summing to 24 s.", "BoltzTraP2, band interpolation and Boltzmann transport (28 atoms, 7 bands, 3,938 irreducible k-points): 39 s on 32 vCPUs (AMD EPYC).", "Together these used 4.0 vCPU-hours."]}}